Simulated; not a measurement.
{"material": "P2₁2₁2 Pd₇Se₄(010) on F-43m AlP(100)", "family": "metals on semiconductors and insulators", "design": {"substrate": "AlP", "film": "Pd7Se4", "fit": 1}, "method": "One abrupt interface between two stoichiometric slabs in vacuum, at 0 K, with the film strained to the substrate. Indices are on the axes of each space group's standard setting. Each crystal was relaxed beforehand in r²SCAN+rVV10 in VASP. The learned potential PET-MAD ranked its faces and endings, and with D3 chose the arrangement, and but for magnetic metals and some other magnets set the film's thinning and inner displacements and each slab's far face, which DFT holds as they are. r²SCAN+rVV10 in our DFT code (PAW, 480 eV, dipole correction) relaxed up to 6 Å on each side of the interface, and the same atoms of each slab alone, for up to three pairs of endings. The values are those of the pair with the highest work of separation less the cost of its two cuts, which is the potential's less what the bare slabs gain in DFT. Band edges are those of the unstrained bulk crystals in HSE06, plus any spin–orbit shift from r²SCAN in VASP, lined up by the atoms' potentials in each slab's middle, and followed to the interface along any field there.", "check_against_measurements": {"summary": "The barriers were compared with published measurements on 249 pairs, whatever face was measured and with a pair's two barriers related by its measured gap, and were 0.45 eV off for electrons and 0.53 for holes (root mean square), with the largest misses on wide gaps. Their differences between two substrates under one metal beat predicting none, though for electrons only narrowly without the gaps of over 5 eV, but those between two metals on one substrate didn't: they were 0.44 eV off against 0.38, though 70% of those measured at 0.2 eV or more had the right sign. The works were compared with those of 62 pairs, mostly from liquid drops on ceramics or glass and then raised by 28% (the median by which the solid metals' calculated surface energies exceed their liquids' measured surface tensions), and were 0.76 J/m² too high on average, most of all on nitrides, SiC and diamond, and their differences were worse than predicting none (1.04 against 0.54 J/m²). The dipole is unchecked. Where two metals' barriers were calculated to differ by 0.65 eV or more, the measured difference was typically a third of that, so a ranking of metals is the calculation's, and may not hold in real contacts. The 25 electron barriers that were calculated at 0.6 eV or less, with 1.5 eV or more for holes, were 0.5 eV too low on average. About a fifth of the library was added after this comparison: most of its magnets, ordered alloys and semimetals, every crystal of over 24 atoms, and those with Pr, Nd or a noble gas. Eleven electron barriers with those metals, seven of them Cr's, were then 0.77 eV off, or 0.43 without Cr on BN, which was 2.2 eV too low. Three more were stopped unfinished.", "properties": {"electron barrier": {"bar": "missed, with an error in a change of substrate of 0.63 eV, against a bar of 0.40 and 1.31 for predicting no change", "least_change_taken_as_resolved": "0.65 eV"}, "hole barrier": {"bar": "missed, with an error in a change of substrate of 0.80 eV, against a bar of 0.40 and 1.71 for predicting no change", "least_change_taken_as_resolved": "0.8 eV"}}, "failed": {"a barrier's change between two metals on one substrate": "an error of 0.44 eV, against a bar of 0.40 and 0.38 for predicting no change", "work of separation": "an error in a change of 1.04 J/m², against a bar of 0.45 and 0.54 for predicting no change"}}, "known_limit": "Against measurements of liquid metals on crystals with a gap, this method's works of separation did worse than predicting no change. They are those of ideal, clean faces, and can be many times the measured ones, above all on diamond, SiC and nitrides. Our DFT code often warns that a k-mesh, which is shifted off Γ, lacks the crystal's symmetry. For 107 bulk crystals with that warning, the HSE06 gaps were within 0.1 eV of VASP's. Its effect on the slabs is untested.", "warnings": ["Nothing tests how far the two crystals would react in time, or whether this interface could be grown. Other faces, endings or oxygen contents can give very different values."], "caution": "Some of these results are doubtful; see the notes after them.", "substrate": {"formula": "AlP", "space_group": "F-43m", "lattice_lengths_A": [5.464, 5.464, 5.464], "face": "(100)", "cells_in_the_ending": 2, "outer_planes_before_relaxing": "Al, P₂ at 1.4 Å, Al₂ at 2.7 Å", "on_the_relaxed_bare_face": "each element's outermost atom lies at a depth of 0.0 Å for Al and 0.0 Å for P", "hse06_gap_eV": 2.27, "r2scan_rvv10_gap_without_spin_orbit_coupling_eV": 1.86, "spin_orbit_coupling_included": false, "bare_ionisation_energy_eV": 6.11, "bare_electron_affinity_eV": 3.85}, "film": {"formula": "Pd7Se4", "space_group": "P2_12_12", "lattice_lengths_A": [6.988, 10.298, 5.315], "face": "(010)", "cells_in_the_ending": 1, "outer_planes_before_relaxing": "Pd, Pd at 0.5 Å, PdSe₂ at 1.4 Å, Pd at 2.2 Å", "on_the_relaxed_bare_face": "each element's outermost atom lies at a depth of 0.0 Å for Pd and 0.8 Å for Se", "note": "The lattice lengths are the unstrained crystal's, and the bare levels the strained film's.", "bare_work_function_eV": 4.76}, "fit": "3 cells of Pd₇Se₄(010) on 8 of AlP(100), with [001] along [001], in 119.4 Å² and 211 atoms; the film is strained by +4.2% and +2.8% in the plane and −4.8% along its normal", "values": {"electron_barrier_eV": 1.18, "hole_barrier_eV": 1.08, "work_of_separation_J_per_m2": 2.24, "shortest_distance_across_A": 2.29, "interface_dipole_eV": -0.27}, "standard_errors": {}, "definitions": {"electron_barrier_eV": "The substrate's conduction edge less the Fermi level.", "hole_barrier_eV": "The Fermi level less the substrate's valence edge.", "work_of_separation_J_per_m2": "The energy to part the interface into two relaxed slabs, with the film still strained.", "shortest_distance_across_A": "The shortest distance between an atom of the substrate and one of the film.", "interface_dipole_eV": "How far joining raises the film's levels against the substrate's, from where a common vacuum level puts them."}, "search": ["the learned potential PET-MAD, with D3's dispersion, relaxed 64 placings of 4 pairs of endings, and has a work of separation of 2.23 J/m² for this one", "AlP(100) is made neutral by a partly filled outer plane, and ends, before relaxing and in 2 cells of its face, in Al, P₂ at 1.4 Å, Al₂ at 2.7 Å", "Pd₇Se₄ ends, before relaxing and in one cell of its face, in Pd, Pd at 0.5 Å, PdSe₂ at 1.4 Å, Pd at 2.2 Å", "Pd₇Se₄ is chiral, and the search may have laid it in either hand"], "other_endings": ["in the same DFT with AlP ending in P, Al₂ at 1.4 Å, P₂ at 2.7 Å, which ranks 0.17 J/m² behind: electron barrier 1.11 eV, hole barrier 1.16 eV, dipole −1.46 eV and work of separation 2.37 J/m², with a bare ionisation energy of 7.37 eV for AlP and Pd–P nearest across (its joined cell's furthest atom, of Pd, moved 1.48 Å; less sure, for a field in a slab, states deep in a bare slab's gap, a rearranged joined cell and the start of a reaction or of mixing)", "in the same DFT with Pd₇Se₄ ending in PdSe, PdSe at 0.6 Å, Pd at 1.5 Å, Pd at 2.0 Å, which ranks 0.66 J/m² behind: electron barrier 1.24 eV, hole barrier 1.02 eV, dipole +0.12 eV and work of separation 1.59 J/m², with a bare work function of 5.22 eV for Pd₇Se₄ and Pd–P nearest across (its joined cell's furthest atom, of Pd, moved 1.32 Å; less sure, for a rearranged joined cell and a rearranged bare slab)"], "bonding": "shortest distance across 2.29 Å (Pd–P, the film's atom first); contacts within 1.17 times their covalent radii and 0.7 Å of both atoms' shortest: Pd–P 10.0 per nm² at 2.29–2.70 Å, Se–Al 4.2 per nm² at 2.43–2.55 Å, Pd–Al 8.4 per nm² at 2.46–2.89 Å", "structure": {"cell_A": [[3.863, 3.863, 0.0], [-15.453, 15.453, 0.0], [0.0, 0.0, 44.8]], "symbols": "Al P P Al Al P P Al Al P P Al Al P P Al Al P P Al Al P P Al Al P P Al Al P P Al Al P P Al Al P P Al Al P P Al Al P P Al Al P P Al Al P P Al Al P P Al Al P P Al Al P P Al Al P P Al Al P P Al Al P P Al Al P P Al Al P P Al Al P P Al Al P P Al Al P P Al Al P P Al Al P P Al Al P P Al Se Pd Pd Se Pd Pd Pd Se Se Pd Pd Se Pd Pd Se Pd Pd Pd Se Se Pd Pd Se Pd Pd Se Pd Pd Pd Se Se Pd Pd Se Pd Pd Se Pd Pd Pd Se Se Pd Pd Se Pd Pd Se Pd Pd Pd Se Se Pd Pd Se Pd Pd Se Pd Pd Pd Se Se Pd Pd Se Pd Pd Se Pd Pd Pd Se Se Pd Pd Se Pd Pd Se Pd Pd Pd Se Se Pd Pd Se Pd Pd Se Pd Pd Pd Se Se Pd Pd", "substrate_atoms": 112, "positions_from_the_learned_potential_A": [[-13.52, 17.39, 6.59], [-1.93, 3.62, 6.56], [1.93, 4.12, 6.56], [-15.45, 15.45, 7.97], [-0.0, 3.86, 7.97], [-0.02, 5.79, 9.36], [0.02, 1.93, 9.36], [-1.93, 5.8, 10.74], [1.93, 5.79, 10.71], [-1.93, 3.86, 12.09], [1.93, 3.86, 12.09], [-3.86, 3.86, 13.45], [0.0, 3.86, 13.45], [0.0, 5.8, 14.82], [0.0, 1.93, 14.82], [1.93, 1.93, 16.19], [-1.93, 1.93, 16.19], [-1.93, 3.86, 17.55], [1.93, 3.86, 17.55], [-3.85, 3.86, 18.96], [-0.02, 3.85, 18.91], [-0.03, 5.74, 20.31], [-0.01, 1.92, 20.26], [-1.87, 5.76, 21.84], [1.92, 5.56, 21.61], [-1.75, 3.6, 22.91], [2.29, 3.72, 23.17], [0.2, 3.14, 24.17], [-1.93, 5.8, 6.59], [-5.79, 7.48, 6.56], [-1.93, 7.98, 6.56], [-3.86, 3.86, 7.97], [-3.86, 7.72, 7.97], [-3.88, 9.66, 9.36], [-3.85, 5.79, 9.36], [-5.79, 9.66, 10.74], [-1.93, 9.66, 10.71], [-5.8, 7.73, 12.09], [-1.93, 7.73, 12.09], [-7.73, 7.73, 13.45], [-3.86, 7.73, 13.45], [-3.86, 9.66, 14.82], [-3.86, 5.8, 14.82], [-1.93, 5.8, 16.19], [-5.8, 5.8, 16.19], [-5.8, 7.73, 17.55], [-1.93, 7.73, 17.55], [-3.86, 11.58, 18.97], [-3.87, 7.72, 18.96], [-3.89, 9.63, 20.37], [-3.79, 5.8, 20.36], [-5.84, 9.74, 21.81], [-1.89, 9.61, 21.69], [-5.98, 7.68, 23.01], [-1.6, 7.77, 23.2], [-3.89, 8.01, 23.99], [-5.79, 9.66, 6.59], [-9.66, 11.34, 6.56], [-5.79, 11.84, 6.56], [-7.73, 7.73, 7.97], [-7.73, 11.59, 7.97], [-7.74, 13.52, 9.36], [-7.71, 9.66, 9.36], [-9.66, 13.52, 10.74], [-5.8, 13.52, 10.71], [-9.66, 11.59, 12.09], [-5.8, 11.59, 12.09], [-11.59, 11.59, 13.45], [-7.73, 11.59, 13.45], [-7.73, 13.52, 14.82], [-7.73, 9.66, 14.82], [-5.8, 9.66, 16.19], [-9.66, 9.66, 16.19], [-9.66, 11.59, 17.55], [-5.8, 11.59, 17.55], [-7.73, 15.39, 18.88], [-7.73, 11.59, 18.91], [-7.76, 13.5, 20.3], [-7.71, 9.7, 20.31], [-9.82, 13.58, 21.53], [-9.65, 9.75, 21.64], [-10.02, 11.7, 22.92], [-5.81, 11.81, 23.19], [-7.99, 12.45, 23.93], [-9.65, 13.52, 6.59], [-13.52, 15.21, 6.56], [-9.66, 15.71, 6.56], [-11.59, 11.59, 7.97], [-11.59, 15.45, 7.97], [-11.61, 17.38, 9.36], [-11.57, 13.52, 9.36], [-13.52, 17.39, 10.74], [-9.66, 17.38, 10.71], [-13.52, 15.45, 12.09], [-9.66, 15.45, 12.09], [-15.45, 15.45, 13.45], [-11.59, 15.45, 13.45], [-11.59, 17.39, 14.82], [-11.59, 13.52, 14.82], [-9.66, 13.52, 16.19], [-13.52, 13.52, 16.19], [-13.52, 15.45, 17.55], [-9.66, 15.45, 17.55], [0.0, 0.01, 18.89], [-11.59, 15.53, 18.85], [-11.61, 17.42, 20.25], [-11.59, 13.54, 20.04], [1.9, 1.98, 21.63], [-13.43, 13.64, 21.44], [-13.31, 15.48, 22.85], [-9.68, 15.59, 22.73], [-11.45, 16.27, 24.15], [-7.66, 9.43, 38.24], [-5.23, 9.26, 37.95], [-7.73, 11.76, 37.54], [-2.8, 9.11, 37.71], [-4.93, 11.72, 36.77], [-6.09, 7.26, 36.35], [-6.98, 13.53, 35.47], [-9.02, 11.53, 35.5], [-5.65, 9.67, 35.5], [-8.0, 9.32, 34.65], [-3.68, 10.32, 34.19], [-6.13, 12.54, 33.34], [-3.48, 7.55, 33.26], [-6.12, 10.09, 32.83], [-5.94, 7.58, 32.77], [-8.88, 10.27, 31.9], [-2.69, 9.47, 31.42], [-6.92, 8.42, 30.6], [-4.94, 10.38, 30.61], [-8.22, 12.27, 30.61], [-5.87, 12.62, 29.78], [-5.05, 6.44, 29.33], [-7.73, 9.33, 28.48], [-5.23, 9.21, 28.4], [-7.75, 11.77, 28.05], [-2.81, 9.21, 27.9], [-4.98, 11.6, 27.03], [-6.17, 7.35, 26.56], [-6.73, 13.37, 25.95], [-8.85, 11.33, 25.95], [-5.78, 9.67, 25.72], [-8.1, 9.24, 24.64], [-3.86, 10.47, 24.31], [-2.51, 4.28, 38.24], [-0.08, 4.1, 37.95], [-2.58, 6.61, 37.54], [2.35, 3.96, 37.71], [0.22, 6.57, 36.77], [-0.94, 2.11, 36.35], [-1.83, 8.38, 35.47], [-3.87, 6.38, 35.5], [-0.5, 4.52, 35.5], [-2.85, 4.17, 34.65], [1.47, 5.17, 34.19], [-0.98, 7.39, 33.34], [1.67, 2.4, 33.26], [-0.97, 4.94, 32.83], [-0.79, 2.43, 32.77], [-3.73, 5.11, 31.9], [2.46, 4.32, 31.42], [-1.77, 3.27, 30.6], [0.21, 5.23, 30.61], [-3.06, 7.12, 30.61], [-0.72, 7.46, 29.78], [0.11, 1.3, 29.28], [-2.63, 4.27, 28.46], [-0.11, 4.19, 28.37], [-2.64, 6.72, 27.96], [2.3, 4.14, 27.83], [0.06, 6.65, 26.92], [-1.09, 2.32, 26.53], [-2.03, 8.42, 25.6], [-3.98, 6.38, 25.85], [-0.92, 4.75, 25.73], [-3.28, 4.36, 24.48], [1.16, 5.54, 24.27], [-12.81, 14.58, 38.24], [-10.38, 14.41, 37.95], [-12.88, 16.92, 37.54], [-7.95, 14.26, 37.71], [-10.09, 16.87, 36.77], [-11.24, 12.41, 36.35], [-12.13, 18.68, 35.47], [-14.17, 16.68, 35.5], [-10.8, 14.82, 35.5], [-13.16, 14.47, 34.65], [-8.83, 15.47, 34.19], [-11.28, 17.69, 33.34], [-8.63, 12.7, 33.26], [-11.27, 15.24, 32.83], [-11.09, 12.73, 32.77], [-14.04, 15.42, 31.9], [-7.84, 14.62, 31.42], [-12.07, 13.57, 30.6], [-10.09, 15.53, 30.61], [-13.37, 17.42, 30.61], [-11.02, 17.77, 29.78], [-10.21, 11.6, 29.35], [-12.92, 14.63, 28.39], [-10.41, 14.4, 28.38], [-12.9, 17.11, 27.82], [-7.94, 14.33, 27.95], [-10.0, 16.77, 26.97], [-11.12, 12.41, 26.56], [-12.3, 18.3, 25.28], [1.09, 1.28, 25.71], [-10.34, 14.66, 25.67], [-13.5, 14.43, 24.85], [-8.1, 15.02, 24.27]], "relaxed_positions_A": [[-13.52, 17.39, 6.59], [-1.93, 3.62, 6.56], [1.93, 4.12, 6.56], [-15.45, 15.45, 7.97], [-0.0, 3.86, 7.97], [-0.02, 5.79, 9.36], [0.02, 1.93, 9.36], [-1.93, 5.8, 10.74], [1.93, 5.79, 10.71], [-1.93, 3.86, 12.09], [1.93, 3.86, 12.09], [-3.86, 3.86, 13.45], [0.0, 3.86, 13.45], [0.0, 5.8, 14.82], [0.0, 1.93, 14.82], [1.93, 1.93, 16.19], [-1.93, 1.93, 16.19], [-1.93, 3.86, 17.55], [1.93, 3.86, 17.55], [-3.85, 3.88, 18.97], [-0.02, 3.86, 18.92], [-0.03, 5.76, 20.32], [-0.01, 1.92, 20.28], [-1.86, 5.78, 21.86], [1.91, 5.57, 21.65], [-1.75, 3.63, 22.91], [2.28, 3.66, 23.15], [0.2, 3.11, 24.16], [-1.93, 5.8, 6.59], [-5.79, 7.48, 6.56], [-1.93, 7.98, 6.56], [-3.86, 3.86, 7.97], [-3.86, 7.72, 7.97], [-3.88, 9.66, 9.36], [-3.85, 5.79, 9.36], [-5.79, 9.66, 10.74], [-1.93, 9.66, 10.71], [-5.8, 7.73, 12.09], [-1.93, 7.73, 12.09], [-7.73, 7.73, 13.45], [-3.86, 7.73, 13.45], [-3.86, 9.66, 14.82], [-3.86, 5.8, 14.82], [-1.93, 5.8, 16.19], [-5.8, 5.8, 16.19], [-5.8, 7.73, 17.55], [-1.93, 7.73, 17.55], [-3.86, 11.59, 18.97], [-3.87, 7.73, 18.97], [-3.89, 9.65, 20.39], [-3.79, 5.81, 20.39], [-5.85, 9.78, 21.82], [-1.9, 9.62, 21.72], [-6.0, 7.72, 23.03], [-1.58, 7.79, 23.26], [-3.96, 7.97, 24.16], [-5.79, 9.66, 6.59], [-9.66, 11.34, 6.56], [-5.79, 11.84, 6.56], [-7.73, 7.73, 7.97], [-7.73, 11.59, 7.97], [-7.74, 13.52, 9.36], [-7.71, 9.66, 9.36], [-9.66, 13.52, 10.74], [-5.8, 13.52, 10.71], [-9.66, 11.59, 12.09], [-5.8, 11.59, 12.09], [-11.59, 11.59, 13.45], [-7.73, 11.59, 13.45], [-7.73, 13.52, 14.82], [-7.73, 9.66, 14.82], [-5.8, 9.66, 16.19], [-9.66, 9.66, 16.19], [-9.66, 11.59, 17.55], [-5.8, 11.59, 17.55], [-7.73, 15.4, 18.88], [-7.73, 11.6, 18.92], [-7.77, 13.51, 20.31], [-7.71, 9.71, 20.32], [-9.84, 13.59, 21.52], [-9.67, 9.77, 21.65], [-10.03, 11.73, 22.92], [-5.81, 11.85, 23.21], [-8.01, 12.45, 23.97], [-9.65, 13.52, 6.59], [-13.52, 15.21, 6.56], [-9.66, 15.71, 6.56], [-11.59, 11.59, 7.97], [-11.59, 15.45, 7.97], [-11.61, 17.38, 9.36], [-11.57, 13.52, 9.36], [-13.52, 17.39, 10.74], [-9.66, 17.38, 10.71], [-13.52, 15.45, 12.09], [-9.66, 15.45, 12.09], [-15.45, 15.45, 13.45], [-11.59, 15.45, 13.45], [-11.59, 17.39, 14.82], [-11.59, 13.52, 14.82], [-9.66, 13.52, 16.19], [-13.52, 13.52, 16.19], [-13.52, 15.45, 17.55], [-9.66, 15.45, 17.55], [0.0, 0.02, 18.89], [-11.59, 15.54, 18.85], [-11.61, 17.43, 20.25], [-11.6, 13.56, 20.03], [1.92, 1.93, 21.63], [-13.43, 13.61, 21.44], [-13.19, 15.45, 22.87], [-9.73, 15.59, 22.75], [-11.44, 16.31, 24.28], [-7.65, 9.43, 38.28], [-5.22, 9.26, 37.99], [-7.72, 11.76, 37.58], [-2.79, 9.11, 37.75], [-4.92, 11.72, 36.81], [-6.08, 7.26, 36.39], [-6.97, 13.53, 35.51], [-9.01, 11.53, 35.54], [-5.64, 9.67, 35.54], [-8.0, 9.32, 34.69], [-3.67, 10.32, 34.23], [-6.12, 12.54, 33.38], [-3.47, 7.55, 33.3], [-6.11, 10.09, 32.87], [-5.93, 7.58, 32.81], [-8.87, 10.26, 31.94], [-2.68, 9.47, 31.46], [-6.91, 8.42, 30.64], [-4.93, 10.38, 30.65], [-8.21, 12.27, 30.65], [-5.86, 12.62, 29.82], [-5.04, 6.43, 29.36], [-7.72, 9.31, 28.51], [-5.23, 9.19, 28.41], [-7.71, 11.75, 28.08], [-2.81, 9.17, 27.93], [-4.94, 11.57, 27.05], [-6.15, 7.3, 26.57], [-6.68, 13.34, 25.95], [-8.8, 11.28, 25.97], [-5.72, 9.62, 25.76], [-7.99, 9.18, 24.62], [-3.8, 10.43, 24.32], [-2.5, 4.28, 38.28], [-0.07, 4.1, 37.99], [-2.57, 6.61, 37.58], [2.36, 3.96, 37.75], [0.23, 6.57, 36.81], [-0.93, 2.11, 36.39], [-1.82, 8.38, 35.51], [-3.86, 6.38, 35.54], [-0.49, 4.51, 35.54], [-2.84, 4.17, 34.69], [1.48, 5.16, 34.23], [-0.97, 7.38, 33.38], [1.68, 2.39, 33.3], [-0.96, 4.94, 32.87], [-0.78, 2.43, 32.81], [-3.72, 5.11, 31.94], [2.47, 4.31, 31.46], [-1.76, 3.26, 30.64], [0.22, 5.23, 30.65], [-3.06, 7.12, 30.65], [-0.71, 7.46, 29.82], [0.13, 1.29, 29.3], [-2.62, 4.23, 28.49], [-0.12, 4.15, 28.39], [-2.62, 6.68, 28.0], [2.3, 4.11, 27.86], [0.05, 6.59, 26.96], [-1.11, 2.31, 26.56], [-2.02, 8.4, 25.61], [-3.98, 6.27, 25.91], [-0.96, 4.71, 25.74], [-3.29, 4.28, 24.51], [1.19, 5.44, 24.32], [-12.8, 14.58, 38.28], [-10.37, 14.41, 37.99], [-12.87, 16.92, 37.58], [-7.95, 14.26, 37.75], [-10.08, 16.87, 36.81], [-11.23, 12.41, 36.39], [-12.12, 18.68, 35.51], [-14.16, 16.68, 35.54], [-10.79, 14.82, 35.54], [-13.15, 14.47, 34.69], [-8.82, 15.47, 34.23], [-11.27, 17.69, 33.38], [-8.62, 12.7, 33.3], [-11.26, 15.24, 32.87], [-11.08, 12.73, 32.81], [-14.03, 15.42, 31.94], [-7.83, 14.62, 31.46], [-12.06, 13.57, 30.64], [-10.09, 15.53, 30.65], [-13.36, 17.42, 30.65], [-11.02, 17.77, 29.82], [-10.18, 11.57, 29.38], [-12.9, 14.58, 28.39], [-10.39, 14.35, 28.41], [-12.9, 17.09, 27.85], [-7.91, 14.28, 27.99], [-9.94, 16.68, 26.99], [-11.07, 12.35, 26.58], [-12.41, 18.35, 25.33], [1.03, 1.26, 25.7], [-10.31, 14.58, 25.67], [-13.55, 14.43, 24.9], [-8.09, 15.03, 24.28]], "largest_force_eV_per_A": 0.051}, "notes_on_the_results": {"warnings": ["AlP's bare levels, and so the dipole, are those of its partly filled plane, and may be far from a real surface's. So may the line-up, where the crystals hardly bond.", "Alone, the slab of AlP has rearranged, moving an atom of Al by 1.3 Å. Its bare levels are that slab's, and the work is measured against it."]}, "run_times": ["structure search with the learned potential PET-MAD and D3 (211 atoms): 681 s on 16 vCPUs (AMD EPYC).", "r²SCAN+rVV10 potentials and edges of a bulk crystal in our DFT code (2 atoms): 12 s on 16 vCPUs (AMD EPYC).", "HSE06 band edges of a bulk crystal in our DFT code (2 atoms): 4 s on 16 vCPUs (AMD EPYC).", "r²SCAN+rVV10 relaxation of a slab in our DFT code, 7 runs (99 to 211 atoms): 114 to 1,714 s each on 16 vCPUs (AMD EPYC, Intel Xeon).", "r²SCAN+rVV10 single point of a slab in our DFT code, 6 runs (99 to 211 atoms): 66 to 768 s each on 16 vCPUs (AMD EPYC).", "r²SCAN+rVV10 single point of a slab in our DFT code (211 atoms): 328 s on 60 vCPUs (AMD EPYC)."]}